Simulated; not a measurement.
{"property": "nucleation of a metal on a surface: a small cluster, flat against heaped", "metal": "Rh", "atoms": 3, "substrate": "bare monoclinic HfO₂(-111)", "series": ["Rh clusters on bare monoclinic HfO₂(-111), by the number of atoms", "Clusters of 3 atoms on bare monoclinic HfO₂(-111), by the metal", "Clusters of 3 Rh atoms, by the substrate"], "slab": "The slab was cut from the bulk crystal, with 3 trilayers, of which the lowest is held. Its back is bare and relaxed. Its cell has 108 atoms.", "method": "Plane-wave PAW DFT, with a dipole correction, a 2×2 k-mesh and 0.03 eV of Gaussian smearing, from which the energies are extrapolated to none. r²SCAN+rVV10 (cutoff 570 eV) chose the structures. PBEsol (510 eV) and rev-vdW-DF2 (510 eV) relaxed those again wherever they give a value, with no wider search. All are on r²SCAN+rVV10's lattice. In the DFT code each final energy had a search for lower electronic states with collinear spins, which doesn't try every magnetic order. There is no spin–orbit, zero-point or thermal term, and no vibrations were calculated. The free atom is in each method's lowest state, which needn't be the real atom's.", "search": "The learned potentials PET-MAD-S v1.6.0 and PET-OMat-S v1.0.0 (with D3) and a third one relaxed 390 random, grown and altered starts, and any that split or came within 4.3 Å of its periodic image was dropped. r²SCAN+rVV10 at 450 eV on a 1×1 k-mesh shifted off Γ began to relax 18 of their low structures, and went on with 6, of which 4 had the full settings. A potential also chose some of the relaxations' steps, but every structure here ends on DFT's own forces (at most 0.06 eV/Å, or 0.08 in the other relaxed methods).", "definitions": "A cluster is heaped if an atom sits on top of others, or stands over 1.2 Å above one and clearly further from the slab, so an upright one counts. Any other is called flat, and can be tilted, puckered or even three-dimensional. Either may be a saddle. One under which a bond of the slab has parted counts apart, as reacted. Reactions, alloying and defects weren't searched for. But for their difference, the energies are of the lower of flat and heaped, and a positive binding is a gain.", "known_errors": "This method missed our own marks against measurements. In r²SCAN+rVV10, dimers' binding on metals had a median error of 47% (0.09 eV; always guessing the measured median gives 34%), too strong in 6 of 14, with the right sign in 10 of 11 changes over 0.1 eV. Lone atoms' binding, nearly all on metals, had a median error of 26% (0.53 eV; always guessing the measured median gives 15%), too strong in 21 of 26, with the right sign in 48 of 62 changes over 0.1 eV. Whether the flat cluster of six is the lower gave the observed wetting in 50 of 59 pairs, and wrongly said 'wets' in 9 and 'does not wet' in 0, while guessing that metals alone are wetted gets 50. No nitride, silica or passivated face was among these. A search of twice the effort from another seed, on 25 random pairs of this sort, ended over 0.1 eV lower for 8 of 129 structures and as much higher for 1 (by at most 1.2 eV, or 11% of that one's binding against free atoms). It found 6 forms that the first hadn't, and missed 3. With a denser mesh (and a metal one layer thicker) or a wider sheet, the binding per atom of 12 clusters of four against free atoms moved by at most 0.09 eV (2%). Heaped less flat moved by at most 0.11 eV (10% of its mean size), but for one case whose new search missed the lowest heap, by 2.0 eV.", "doubts": ["Some of these results are doubtful; see the notes after them."], "energies_eV": {"heaped less flat, for the whole cluster (positive if flat is lower)": {"r²SCAN+rVV10": 0.37, "PBEsol": 0.13, "rev-vdW-DF2": -0.05}, "binding per atom, against lone adatoms": {"r²SCAN+rVV10": 0.84, "PBEsol": 0.88, "rev-vdW-DF2": 0.79}, "binding of the last atom, against a lone adatom": {"r²SCAN+rVV10": 1.19, "PBEsol": 0.99, "rev-vdW-DF2": 0.9}, "energy per atom over the bulk metal": {"r²SCAN+rVV10": 2.26, "PBEsol": 2.55, "rev-vdW-DF2": 2.44}, "binding per atom, against free atoms": {"r²SCAN+rVV10": 3.52, "PBEsol": 4.13, "rev-vdW-DF2": 3.67}}, "agreement_on_the_sign": {"heaped less flat, for the whole cluster (positive if flat is lower)": "too close to tell, as a value is within 0.05 eV of zero", "binding per atom, against lone adatoms": "all 3 methods agree"}, "structures_in_r²SCAN+rVV10": {"surface_cell_ang": [[11.87, 0.0], [-4.94, 11.03]], "flat": {"shape": "planar", "raised_atoms": 0, "distances_between_neighbours_ang": [2.44, 2.62, 2.79], "each_atom's_nearest_in_the_slab_ang": ["O 2.22, O 2.27", "O 2.15", "O 2.22, O 2.28"], "heights_over_the_clean_slab's_highest_atom_but_H_ang": [0.61, 1.13, 0.82], "largest_move_of_a_slab_atom_but_H_ang": 0.47, "bader_charge_e": 0.08, "atoms'_Hirshfeld_moments_muB": [1.4, 1.7, 1.6], "moment_of_the_cell_muB": 5.0, "highest_filled_and_lowest_empty_level_on_the_mesh_from_the_vacuum_eV": [-4.84, -3.98], "binding_within_the_cluster_lifted_off_and_frozen_eV": 5.14, "binding_of_that_frozen_cluster_to_the_slab_eV": 5.43, "distance_to_its_periodic_image_ang": 9.7, "atoms_from_its_middle_ang": ["Rh -0.63 1.46 -0.24", "Rh 1.37 -0.14 0.28", "Rh -0.74 -1.32 -0.03"], "nearest_slab_atoms_ang": ["O 2.41 -0.91 -1.45", "O -1.29 -3.32 -0.81", "O -0.88 1.41 -2.45", "O -0.71 3.65 -0.83", "O -1.65 -1.01 -2.10", "Hf 0.34 -0.39 -2.25", "Hf 0.49 3.00 -2.36", "Hf -2.84 0.78 -2.02", "Hf -2.94 -2.64 -1.81", "Hf 3.42 1.09 -1.74", "O -3.39 2.87 -1.41", "O 0.79 -2.41 -2.79"]}, "heaped": {"shape": "planar", "raised_atoms": 1, "distances_between_neighbours_ang": [2.39, 2.44, 2.6], "each_atom's_nearest_in_the_slab_ang": ["O 2.10, O 2.23", "Hf 4.13", "O 2.09, O 2.24"], "heights_over_the_clean_slab's_highest_atom_but_H_ang": [0.53, 2.6, 0.67], "largest_move_of_a_slab_atom_but_H_ang": 0.44, "bader_charge_e": 0.02, "atoms'_Hirshfeld_moments_muB": [0.5, 1.6, 0.7], "moment_of_the_cell_muB": 3.0, "highest_filled_and_lowest_empty_level_on_the_mesh_from_the_vacuum_eV": [-4.82, -4.02], "binding_within_the_cluster_lifted_off_and_frozen_eV": 5.59, "binding_of_that_frozen_cluster_to_the_slab_eV": 4.61, "distance_to_its_periodic_image_ang": 9.9, "atoms_from_its_middle_ang": ["Rh 0.02 1.25 -0.73", "Rh 0.26 0.07 1.33", "Rh -0.28 -1.32 -0.60"], "nearest_slab_atoms_ang": ["O -0.92 -1.19 -2.58", "O -0.14 1.24 -2.83", "O -0.01 3.43 -1.24", "O -0.53 -3.46 -1.22", "Hf 1.13 -0.57 -2.66", "Hf -2.12 0.63 -2.41", "Hf 1.22 2.85 -2.77", "Hf -2.21 -2.82 -2.19", "O -3.29 -0.96 -1.72", "O -2.69 2.73 -1.82", "O 1.51 -2.58 -3.20"]}}, "lone_adatom": {"binding_against_the_free_atom_eV": {"r²SCAN+rVV10": 2.69, "PBEsol": 3.24, "rev-vdW-DF2": 2.88}, "in_r²SCAN+rVV10": {"each_atom's_nearest_in_the_slab_ang": ["O 2.11, O 2.21"], "heights_over_the_clean_slab's_highest_atom_but_H_ang": [0.48], "largest_move_of_a_slab_atom_but_H_ang": 0.49, "bader_charge_e": 0.06, "atoms'_Hirshfeld_moments_muB": [0.9], "moment_of_the_cell_muB": 1.0, "highest_filled_and_lowest_empty_level_on_the_mesh_from_the_vacuum_eV": [-5.05, -3.24]}}, "free_atom's_unpaired_electrons": {"r²SCAN+rVV10": 3.0, "PBEsol": 3.0, "rev-vdW-DF2": 3.0, "HSE06+D3(BJ)": 3.0}, "bulk_metal_cohesive_energy_eV": {"r²SCAN+rVV10": 5.79, "PBEsol": 6.67, "rev-vdW-DF2": 6.11}, "clean_slab_in_r²SCAN+rVV10": {"band_edges_from_the_vacuum_on_a_2x2_mesh_through_Gamma_eV": [-6.84, -2.35]}, "other_runs": "Those of the lone adatom, the clean slab and the other references are in this pair's record of two atoms, and each smaller cluster's in its own.", "notes_on_the_results": {"doubts": ["With 1 Rh a reacted structure lies lower in r²SCAN+rVV10, so the intact ones that the energies use are only metastable."]}, "run_times": ["relaxations with a learned potential, and not DFT, 4 runs (111 atoms): 1 to 21 s each on one shared H100.", "search for a cluster's structures on the learned potential PET-MAD-S v1.6.0 (111 atoms): 581 s on 8 vCPUs (Intel Xeon).", "search for a cluster's structures on the learned potential PET-OMat-S v1.0.0 (111 atoms): 509 s on 8 vCPUs (Intel Xeon).", "r²SCAN+rVV10 points of a first look at a cluster, in the DFT code, 12 runs (111 atoms): 386 to 1,242 s each on 8 vCPUs (AMD EPYC, Intel Xeon).", "r²SCAN+rVV10 points of a first look at a cluster (first steps chosen on PET-MAD-S v1.6.0, corrected to them), in the DFT code, 2 runs (111 atoms): 527 to 710 s each on 8 vCPUs (Intel Xeon).", "r²SCAN+rVV10 points of a first look at a cluster (first steps chosen on PET-OMat-S v1.0.0, corrected to them), in the DFT code, 4 runs (111 atoms): 339 to 972 s each on 8 vCPUs (AMD EPYC, Intel Xeon).", "r²SCAN+rVV10 points that relax a cluster (first steps chosen on PET-MAD-S v1.6.0, corrected to them), in the DFT code (111 atoms): 986 s on 8 vCPUs (Intel Xeon).", "r²SCAN+rVV10 points that relax a cluster (first steps chosen on PET-OMat-S v1.0.0, corrected to them), in the DFT code, 2 runs (111 atoms): 474 to 832 s each on 8 vCPUs (AMD EPYC).", "r²SCAN+rVV10 points that relax a cluster, in the DFT code, 3 runs (111 atoms): 223 to 922 s each on 8 vCPUs (AMD EPYC, Intel Xeon).", "r²SCAN+rVV10 points that relax a cluster, with the search for lower states (first steps chosen on PET-OMat-S v1.0.0, corrected to them), in the DFT code, 2 runs (111 atoms): 1,150 to 1,628 s each on 16 vCPUs (AMD EPYC, Intel Xeon).", "r²SCAN+rVV10 points that relax a cluster, with the search for lower states (first steps chosen on PET-MAD-S v1.6.0, corrected to them), in the DFT code (111 atoms): 2,190 s on 16 vCPUs (Intel Xeon).", "r²SCAN+rVV10 points that relax a cluster, with the search for lower states, in the DFT code (111 atoms): 1,717 s on 16 vCPUs (Intel Xeon).", "PBEsol points that relax a cluster, with the search for lower states (first steps chosen on PET-OMat-S v1.0.0, corrected to them), in the DFT code, 2 runs (111 atoms): 1,062 to 1,875 s each on 16 vCPUs (AMD EPYC, Intel Xeon).", "rev-vdW-DF2 points that relax a cluster, with the search for lower states (first steps chosen on PET-OMat-S v1.0.0, corrected to them), in the DFT code, 2 runs (111 atoms): 830 to 1,228 s each on 16 vCPUs (AMD EPYC, Intel Xeon).", "r²SCAN+rVV10 single points of a cluster lifted off its slab, with the search for lower states, in the DFT code, 2 runs (3 atoms): 429 to 693 s each on 8 vCPUs (AMD EPYC, Intel Xeon)."]}